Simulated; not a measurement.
{"material": "F-43m GaSb(110) on P-4m2 CdZnTe₂(112) [zincblende (110)]", "family": "junctions of semiconductors and insulators", "design": {"substrate": "CdZnTe2", "film": "GaSb", "fit": 1}, "method": "One abrupt interface between two stoichiometric slabs in vacuum, at 0 K, with the film strained to the substrate. Indices are on the axes of each space group's standard setting. Each crystal was relaxed beforehand in r²SCAN+rVV10 in VASP. The learned potential PET-MAD ranked its faces and endings, and with D3 chose the arrangement, and but for magnetic metals and some other magnets set the film's thinning and inner displacements and each slab's far face, which DFT holds as they are. r²SCAN+rVV10 in our DFT code (PAW, 480 eV, dipole correction) relaxed up to 6 Å on each side of the interface, and the same atoms of each slab alone, for up to three pairs of endings. The values are those of the pair with the highest work of separation less the cost of its two cuts, which is the potential's less what the bare slabs gain in DFT. Band edges are those of the unstrained bulk crystals in HSE06, plus any spin–orbit shift from r²SCAN in VASP, lined up by the atoms' potentials in each slab's middle, and followed to the interface along any field there.", "check_against_measurements": {"summary": "The valence offsets were compared with published measurements on 103 pairs, whatever face was measured, and the conduction offsets on 40, many of them derived from measured gaps. They were 0.91 and 0.93 eV off (root mean square). Half of the valence offsets were within 0.38 eV, but 19 missed by over 1 eV, and the worst by 3.9 eV. Sorted afterwards, those with a face that is said to be made neutral by a partly filled plane, or with a warning of a field, did no better than predicting no change, and those with a gap of over 6 eV were about 1.2 eV off. The work and the dipole are unchecked. About a fifth of the library was added after this comparison: most of its magnets, ordered alloys and semimetals, every crystal of over 24 atoms, and those with Pr, Nd or a noble gas.", "properties": {"valence offset": {"bar": "missed, with a mean error in a change of 0.92 eV, against a bar of 0.35 and 1.76 for predicting no change", "least_change_taken_as_resolved": "0.95 eV"}, "conduction offset": {"bar": "missed, with a mean error in a change of 0.70 eV, against a bar of 0.35 and 1.42 for predicting no change", "least_change_taken_as_resolved": "0.95 eV"}}}, "known_limit": "Our DFT code often warns that a k-mesh, which is shifted off Γ, lacks the crystal's symmetry. For 107 bulk crystals with that warning, the HSE06 gaps were within 0.1 eV of VASP's. Its effect on the slabs is untested.", "warnings": ["CdZnTe₂ is a small ordered cell, which stands for a crystal whose mixed atoms are usually disordered. Its gap and band edges may differ from a random one's by a few tenths of an eV.", "Nothing tests how far the two crystals would react in time, or whether this interface could be grown. Other faces, endings or oxygen contents can give very different values."], "substrate": {"formula": "CdZnTe2", "space_group": "P-4m2", "lattice_lengths_A": [4.431, 4.431, 6.381], "face": "(112)", "cells_in_the_ending": 1, "outer_planes_before_relaxing": "CdZnTe₂, CdZnTe₂ at 2.3 Å", "on_the_relaxed_bare_face": "each element's outermost atom lies at a depth of 0.0 Å for Te, 0.9 Å for Cd and 0.9 Å for Zn", "hse06_gap_eV": 1.53, "r2scan_rvv10_gap_without_spin_orbit_coupling_eV": 1.36, "spin_orbit_coupling_included": true, "bare_ionisation_energy_eV": 5.37, "bare_electron_affinity_eV": 3.84}, "film": {"formula": "GaSb", "space_group": "F-43m", "lattice_lengths_A": [6.11, 6.11, 6.11], "face": "(110)", "cells_in_the_ending": 1, "outer_planes_before_relaxing": "GaSb, GaSb at 2.2 Å", "on_the_relaxed_bare_face": "each element's outermost atom lies at a depth of 0.0 Å for Sb and 0.7 Å for Ga", "note": "The lattice lengths are the unstrained crystal's, and the bare levels the strained film's.", "hse06_gap_eV": 0.61, "r2scan_rvv10_gap_without_spin_orbit_coupling_eV": 0.49, "spin_orbit_coupling_included": true, "bare_ionisation_energy_eV": 4.64, "bare_electron_affinity_eV": 4.02}, "fit": "2 cells of GaSb(110) on 1 of CdZnTe₂(112), with [001] along [1-10], in 56.0 Å² and 84 atoms; the film is strained by +3.5% and +2.5% in the plane and −1.4% along its normal", "values": {"valence_offset_eV": 0.7, "conduction_offset_eV": -0.22, "work_of_separation_J_per_m2": 1.0, "shortest_distance_across_A": 2.63, "interface_dipole_eV": -0.04, "alignment": "straddling (type I), with the lower conduction edge in GaSb and the higher valence edge in GaSb"}, "standard_errors": {}, "definitions": {"valence_offset_eV": "The film's valence edge less the substrate's.", "conduction_offset_eV": "The film's conduction edge less the substrate's.", "work_of_separation_J_per_m2": "The energy to part the interface into two relaxed slabs, with the film still strained.", "shortest_distance_across_A": "The shortest distance between an atom of the substrate and one of the film.", "interface_dipole_eV": "How far joining raises the film's levels against the substrate's, from where a common vacuum level puts them."}, "search": ["the learned potential PET-MAD, with D3's dispersion, relaxed 32 placings, and has a work of separation of 1.03 J/m² for this one", "CdZnTe₂ ends, before relaxing and in one cell of its face, in CdZnTe₂, CdZnTe₂ at 2.3 Å", "GaSb ends, before relaxing and in one cell of its face, in GaSb, GaSb at 2.2 Å", "CdZnTe₂'s indices are on its ordered cell's axes, and its (112) is the (110) face of its parent zincblende"], "other_endings": [], "bonding": "shortest distance across 2.63 Å (Sb–Zn, the film's atom first); contacts within 1.17 times their covalent radii and 0.7 Å of both atoms' shortest: Sb–Zn 1.8 per nm² at 2.63 Å, Ga–Te 3.6 per nm² at 2.70 Å, Sb–Cd 1.8 per nm² at 2.76 Å", "structure": {"cell_A": [[6.266, 0.0, 0.0], [0.0, 8.943, 0.0], [0.0, 0.0, 57.6]], "symbols": "Te Cd Zn Te Te Cd Zn Te Te Cd Zn Te Te Cd Zn Te Te Cd Zn Te Te Cd Zn Te Te Cd Zn Te Te Cd Zn Te Te Cd Zn Te Te Cd Zn Te Ga Sb Ga Sb Ga Sb Ga Sb Ga Sb Ga Sb Ga Sb Ga Sb Ga Sb Ga Sb Ga Sb Ga Sb Ga Sb Ga Sb Ga Sb Ga Sb Ga Sb Ga Sb Ga Sb Ga Sb Ga Sb Ga Sb", "substrate_atoms": 40, "positions_from_the_learned_potential_A": [[1.54, 8.49, 6.77], [2.68, 1.92, 7.58], [2.69, 6.33, 7.62], [1.32, 4.25, 6.93], [4.73, 6.3, 9.21], [0.09, 8.62, 9.17], [0.02, 4.15, 9.21], [4.75, 2.0, 9.41], [1.56, 4.1, 11.4], [3.13, 6.42, 11.51], [3.13, 1.95, 11.51], [1.57, 8.75, 11.6], [4.7, 1.9, 13.65], [0.0, 4.23, 13.75], [0.0, 8.7, 13.75], [4.7, 6.56, 13.84], [1.57, 8.65, 15.89], [3.13, 2.03, 15.98], [3.13, 6.5, 15.98], [1.57, 4.36, 16.07], [4.7, 6.45, 18.12], [0.0, 8.78, 18.22], [0.0, 4.31, 18.22], [4.7, 2.17, 18.31], [1.57, 4.26, 20.36], [3.13, 6.59, 20.45], [3.13, 2.11, 20.45], [1.57, 8.92, 20.54], [4.69, 2.06, 22.6], [6.26, 4.39, 22.66], [6.25, 8.86, 22.66], [4.69, 6.72, 22.79], [1.55, 8.81, 24.8], [3.11, 2.19, 24.91], [3.11, 6.67, 24.91], [1.55, 4.53, 25.0], [4.66, 6.6, 27.11], [0.08, 8.89, 27.2], [0.08, 4.5, 27.21], [4.78, 2.32, 27.2], [2.85, 2.23, 50.09], [1.59, 8.94, 50.83], [0.19, 0.0, 48.56], [4.93, 2.24, 48.47], [3.29, 6.7, 46.36], [1.75, 8.94, 46.37], [0.16, 8.93, 44.23], [4.9, 6.7, 44.23], [3.29, 6.7, 42.1], [1.77, 8.93, 42.1], [0.16, 8.93, 39.97], [4.9, 6.7, 39.97], [3.29, 6.7, 37.84], [1.77, 8.93, 37.84], [0.16, 8.93, 35.71], [4.9, 6.7, 35.71], [3.3, 6.7, 33.57], [1.77, 8.93, 33.59], [0.18, 8.94, 31.45], [4.92, 6.69, 31.44], [3.22, 6.66, 29.39], [1.8, 8.93, 29.35], [2.85, 6.7, 50.09], [1.59, 4.47, 50.83], [0.19, 4.47, 48.56], [4.93, 6.71, 48.47], [3.29, 2.23, 46.36], [1.75, 4.47, 46.37], [0.16, 4.46, 44.23], [4.9, 2.22, 44.23], [3.29, 2.22, 42.1], [1.77, 4.46, 42.1], [0.16, 4.46, 39.97], [4.9, 2.22, 39.97], [3.29, 2.22, 37.84], [1.77, 4.46, 37.84], [0.16, 4.46, 35.71], [4.9, 2.22, 35.71], [3.29, 2.22, 33.58], [1.77, 4.46, 33.59], [0.17, 4.46, 31.46], [4.91, 2.24, 31.46], [3.22, 2.26, 29.4], [1.68, 4.47, 29.29]], "relaxed_positions_A": [[1.54, 8.49, 6.77], [2.68, 1.92, 7.58], [2.69, 6.33, 7.62], [1.32, 4.25, 6.93], [4.73, 6.3, 9.21], [0.09, 8.62, 9.17], [0.02, 4.15, 9.21], [4.75, 2.0, 9.41], [1.56, 4.1, 11.4], [3.13, 6.42, 11.51], [3.13, 1.95, 11.51], [1.57, 8.75, 11.6], [4.7, 1.9, 13.65], [0.0, 4.23, 13.75], [0.0, 8.7, 13.75], [4.7, 6.56, 13.84], [1.57, 8.65, 15.89], [3.13, 2.03, 15.98], [3.13, 6.5, 15.98], [1.57, 4.36, 16.07], [4.7, 6.45, 18.12], [0.0, 8.78, 18.22], [0.0, 4.31, 18.22], [4.7, 2.17, 18.31], [1.57, 4.26, 20.36], [3.13, 6.59, 20.45], [3.13, 2.11, 20.45], [1.57, 8.92, 20.54], [4.69, 2.06, 22.6], [6.25, 4.38, 22.67], [6.25, 8.86, 22.67], [4.69, 6.72, 22.79], [1.54, 8.8, 24.8], [3.11, 2.19, 24.93], [3.11, 6.67, 24.92], [1.56, 4.53, 25.0], [4.65, 6.6, 27.11], [0.06, 8.88, 27.21], [0.08, 4.51, 27.21], [4.78, 2.32, 27.2], [2.86, 2.24, 50.09], [1.6, 8.94, 50.84], [0.2, 0.0, 48.56], [4.94, 2.24, 48.48], [3.29, 6.71, 46.36], [1.76, 8.94, 46.37], [0.17, 8.93, 44.23], [4.91, 6.7, 44.23], [3.3, 6.7, 42.1], [1.77, 8.93, 42.1], [0.17, 8.93, 39.97], [4.91, 6.7, 39.97], [3.3, 6.7, 37.84], [1.77, 8.93, 37.84], [0.17, 8.93, 35.71], [4.91, 6.7, 35.71], [3.31, 6.7, 33.57], [1.77, 8.93, 33.59], [0.19, 8.94, 31.45], [4.93, 6.69, 31.44], [3.23, 6.66, 29.4], [1.81, 8.93, 29.35], [2.86, 6.71, 50.09], [1.6, 4.47, 50.84], [0.2, 4.48, 48.56], [4.94, 6.71, 48.48], [3.29, 2.23, 46.36], [1.76, 4.47, 46.37], [0.17, 4.46, 44.23], [4.91, 2.23, 44.23], [3.3, 2.23, 42.1], [1.77, 4.46, 42.1], [0.17, 4.46, 39.97], [4.91, 2.23, 39.97], [3.3, 2.23, 37.84], [1.77, 4.46, 37.84], [0.17, 4.46, 35.71], [4.91, 2.23, 35.71], [3.3, 2.22, 33.58], [1.78, 4.46, 33.59], [0.18, 4.46, 31.47], [4.92, 2.24, 31.46], [3.23, 2.27, 29.4], [1.69, 4.47, 29.29]], "largest_force_eV_per_A": 0.014}, "run_times": ["structure search with the learned potential PET-MAD and D3 (84 atoms): 154 s on 16 vCPUs (AMD EPYC).", "r²SCAN+rVV10 potentials and edges of a bulk crystal in our DFT code, 2 runs (2 to 4 atoms): 4 to 5 s each on 16 vCPUs (AMD EPYC).", "HSE06 band edges of a bulk crystal in our DFT code, 2 runs (2 to 4 atoms): 8 s each on 16 vCPUs (AMD EPYC).", "r²SCAN+rVV10 relaxation of a slab in our DFT code, 3 runs (40 to 84 atoms): 32 to 120 s each on 16 vCPUs (AMD EPYC, Intel Xeon).", "r²SCAN+rVV10 single point of a slab in our DFT code, 3 runs (40 to 84 atoms): 39 to 148 s each on 16 vCPUs (AMD EPYC, Intel Xeon)."]}